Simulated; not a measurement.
{"title": "Sn dissolved in ordered Ti₂CN", "series": ["Guests in ordered Ti₂CN, between the sites", "Guests in ordered Ti₂CN, on the C site", "Guests in ordered Ti₂CN, on the N site", "Guests in ordered Ti₂CN, on the Ti site", "Sn in conducting nitrides, between the sites", "Sn in conducting nitrides, on a metal's site", "Sn in conducting nitrides, on a non-metal's site"], "method": "Plane-wave PAW DFT in our DFT code, in a neutral periodic cell of the ideal crystal, of fixed size, at 0 K, with no zero-point energy or spin–orbit coupling. The learned potential PET-OMat-S 1.0 proposed starting structures, and gives none of the values. r²SCAN relaxed them with quicker settings: a 2×2×2 k-mesh, a smearing of 0.2 eV, coarser grids, larger cores for a host's late metals, and plane waves that fade out around 390 eV. r²SCAN's energies are single points at those structures, on a 6×6×6 mesh (interpolated from a coarser one) with that cutoff at 510 eV and a search for lower electronic and magnetic states, and are extrapolated from a smearing of 0.1 eV to none. PBEsol, RPBE and optB86b-vdW gave single points on the coarse mesh, with spin only where r²SCAN has moments and with those structures stretched to each one's own lattice, and take r²SCAN's correction for the mesh.", "definitions": "A solution energy is that of putting one guest atom in the crystal, and is positive where that costs energy. The guest comes from white (β) Sn. A removed host atom joins its own pure element (hexagonal close-packed Ti; diamond; N₂ gas), so energies for different sites aren't for one equilibrium. A relaxation volume is by how much the defect would swell the crystal at a fixed shape (which the bulk modulus also assumes), from the cell's pressure. The strain energy is roughly what that swelling would take off the solution energy, and hasn't been taken off.", "known_errors": "These solution energies haven't been checked against measurements. In tests, a final mesh 1.6 times as dense moved 9 solution energies by 0.03 eV on average (0.9% of their size, and 0.06 eV at most). Cells of twice the size moved 15 solution energies by 0.05 eV on average (1.4% of their size, and 0.19 eV at most). VASP in our DFT code's place moved 9 solution energies by 0.01 eV on average (0.3% of their size, and 0.03 eV at most).", "host": {"name": "ordered Ti₂CN", "structure": "rock salt with C and N in the γ-LiFeO₂ order, as a model of the random alloy", "space_group": "I4_1/amd (141)", "r²SCAN lattice constants, Å": [4.272, 4.272, 8.582], "r²SCAN bulk modulus, GPa": 280, "supercell": "128 sites, at least 12.08 Å from their images", "formation energy, eV per atom": {"r²SCAN": -1.54, "PBEsol": -1.47, "RPBE": -1.24, "optB86b-vdW": -1.49}, "r²SCAN mean Bader charges, e": {"Ti": 1.83, "C": -1.9, "N": -1.76}}, "sites": {"on the Ti site": {"solution energy, eV": {"against pure Ti": {"r²SCAN": 6.46, "PBEsol": 6.49, "RPBE": 6.27, "optB86b-vdW": 6.53}}, "agreement": "r²SCAN, PBEsol, RPBE and optB86b-vdW put it from 6.27 to 6.53 eV, a spread of 4% of r²SCAN's value.", "in r²SCAN": {"guest's nearest atoms' distances, Å": {"C": [2.18, 2.18, 2.2], "N": [2.2, 2.2, 2.21]}, "guest's Bader charge, e": 2.01, "guest's Bader volume, Å³": 10.4, "guest's moment, μB": 0.0, "relaxation volume, Å³": 6.3, "those distances in the perfect crystal, Å": {"C": [2.12, 2.14, 2.14], "N": [2.14, 2.14, 2.17]}, "guest's distance from the site, Å": 0.0, "largest move of a host atom, Å": 0.07, "strain energy of the fixed cell, eV": 0.03, "atoms around the guest (x y z from it, Å)": "C 0.00 2.18 -0.03; C 0.00 -2.18 -0.03; C 0.00 0.00 2.20; N 2.20 0.00 -0.03; N -2.20 0.00 -0.03; N 0.00 0.00 -2.21; Ti 0.00 -2.16 2.12; Ti 0.00 2.16 2.12; Ti 2.16 0.00 2.18; Ti -2.16 0.00 2.18; Ti -2.17 2.17 -0.05; Ti -2.17 -2.17 -0.05; Ti 2.17 2.17 -0.05; Ti 2.17 -2.17 -0.05; Ti 0.00 2.18 -2.18; Ti 0.00 -2.18 -2.18; Ti -2.17 0.00 -2.22; Ti 2.17 0.00 -2.22"}}, "on the C site": {"solution energy, eV": {"against pure C": {"r²SCAN": 9.07, "PBEsol": 8.37, "RPBE": 8.41, "optB86b-vdW": 8.45}}, "agreement": "r²SCAN, PBEsol, RPBE and optB86b-vdW put it from 8.37 to 9.07 eV, a spread of 8% of r²SCAN's value.", "in r²SCAN": {"guest's nearest atoms' distances, Å": {"Ti": [2.4, 2.4, 2.4, 2.4, 2.43, 2.43], "C": [3.05, 3.05, 3.05, 3.05], "N": [3.05, 3.06, 3.06, 3.06, 3.06, 3.06, 3.06, 3.06]}, "guest's Bader charge, e": -0.61, "guest's Bader volume, Å³": 18.4, "guest's moment, μB": 0.0, "relaxation volume, Å³": 19.5, "those distances in the perfect crystal, Å": {"Ti": [2.12, 2.12, 2.14, 2.14, 2.14, 2.14]}, "guest's distance from the site, Å": 0.0, "largest move of a host atom, Å": 0.3, "strain energy of the fixed cell, eV": 0.27, "atoms around the guest (x y z from it, Å)": "Ti 2.40 0.00 -0.02; Ti -2.40 0.00 -0.02; Ti 0.00 2.40 0.02; Ti 0.00 -2.40 0.02; Ti 0.00 0.00 2.43; Ti 0.00 0.00 -2.43; C 0.00 -2.16 2.16; C 0.00 2.16 2.16; C -2.16 0.00 -2.16; C 2.16 0.00 -2.16; N -2.16 -2.16 0.00; N 2.16 -2.16 0.00; N -2.16 2.16 0.00; N 2.16 2.16 0.00; N 0.00 -2.16 -2.17; N 0.00 2.16 -2.17; N 2.16 0.00 2.17; N -2.16 0.00 2.17"}}, "on the N site": {"solution energy, eV": {"against pure N": {"r²SCAN": 10.45, "PBEsol": 9.97, "RPBE": 9.25, "optB86b-vdW": 9.99}}, "agreement": "r²SCAN, PBEsol, RPBE and optB86b-vdW put it from 9.25 to 10.45 eV, a spread of 11% of r²SCAN's value.", "in r²SCAN": {"guest's nearest atoms' distances, Å": {"Ti": [2.42, 2.42, 2.43, 2.43, 2.43, 2.43], "C": [3.05, 3.05, 3.05, 3.05, 3.06, 3.06, 3.06, 3.06], "N": [3.07, 3.07, 3.07, 3.07]}, "guest's Bader charge, e": -0.53, "guest's Bader volume, Å³": 18.2, "guest's moment, μB": 0.0, "relaxation volume, Å³": 20.9, "those distances in the perfect crystal, Å": {"Ti": [2.14, 2.14, 2.14, 2.14, 2.17, 2.17]}, "guest's distance from the site, Å": 0.0, "largest move of a host atom, Å": 0.29, "strain energy of the fixed cell, eV": 0.3, "atoms around the guest (x y z from it, Å)": "Ti 0.00 0.00 -2.42; Ti 0.00 0.00 2.42; Ti 0.00 2.43 -0.01; Ti 2.43 0.00 0.02; Ti -2.43 0.00 0.02; Ti 0.00 -2.43 -0.01; C 2.15 2.15 0.00; C -2.16 2.15 0.00; C 2.16 -2.16 0.00; C -2.16 -2.16 0.00; C 0.00 2.16 -2.16; C 0.00 -2.16 -2.16; C -2.16 0.00 2.17; C 2.16 0.00 2.17; N -2.16 0.00 -2.18; N 2.16 0.00 -2.18; N 0.00 2.16 2.18; N 0.00 -2.16 2.18"}}, "added, as an interstitial": {"solution energy, eV": {"r²SCAN": 12.79, "PBEsol": 12.27, "RPBE": 11.88, "optB86b-vdW": 12.22}, "agreement": "r²SCAN, PBEsol, RPBE and optB86b-vdW put it from 11.88 to 12.79 eV, a spread of 7% of r²SCAN's value.", "in r²SCAN": {"form": "The guest is on a site of N, 0.15 Å from its centre. Empty or shared site: C (2.9 Å from the guest). An atom of N (3.0 Å from the guest) stands on a site of C. An atom of C (2.1 Å from the guest) lies off the sites, 1.3 Å from an atom of C. An atom of C (3.2 Å from the guest) lies off the sites, 1.3 Å from an atom of C.", "guest's nearest atoms' distances, Å": {"C": [2.15], "Ti": [2.45, 2.45, 2.46, 2.46, 2.48, 2.49]}, "guest's Bader charge, e": -0.29, "guest's Bader volume, Å³": 17.3, "guest's moment, μB": 0.0, "relaxation volume, Å³": 30.0, "atoms around the guest (x y z from it, Å)": "C -1.73 -0.04 1.27; Ti 0.21 -0.01 2.44; Ti 0.17 2.44 -0.14; Ti 0.15 -0.01 -2.45; Ti 0.16 -2.45 -0.14; Ti 2.48 0.00 -0.03; Ti -2.44 0.01 -0.50; C -2.03 2.16 -0.15; N -2.04 -2.22 -0.17; N 0.14 2.14 2.12; N 0.13 -2.16 2.12; C 2.29 -0.01 2.11; C 0.14 2.16 -2.25; C 0.13 -2.18 -2.24; C 2.26 -2.16 -0.07; N -2.02 -0.01 -2.39; C 2.28 2.15 -0.06; N 2.27 -0.01 -2.23; C -1.96 0.01 2.55", "strain energy of the fixed cell, eV": 0.63}}}, "run_times": ["r²SCAN relaxation of the perfect supercell, in our DFT code (128 atoms): 63 s on 16 vCPUs (AMD EPYC).", "r²SCAN single points at the full cutoff, on the fine mesh with a search for lower electronic states, and on the coarse mesh, in our DFT code (128 atoms): 909 s on 16 vCPUs (AMD EPYC).", "single points in PBEsol, RPBE, optB86b-vdW, in our DFT code (128 atoms): 143 s on 8 vCPUs (AMD EPYC).", "relaxations of a reference crystal or molecule in each functional, in our DFT code, 10 runs (2 to 8 atoms): 5 to 119 s each on 8 vCPUs (AMD EPYC).", "a search for single sites' forms with the learned potential PET-OMat-S 1.0, which only proposes structures, 3 runs (128 atoms): 85 to 101 s each on 4 vCPUs (AMD EPYC).", "r²SCAN relaxations of one site, in our DFT code, 3 runs (128 atoms): 91 to 96 s each on 8 vCPUs (AMD EPYC).", "r²SCAN single points at the full cutoff, on the fine mesh with a search for lower electronic states, and on the coarse mesh, in our DFT code, 8 runs (128 to 129 atoms): 41 to 55 s each on one H100.", "single points in PBEsol, RPBE, optB86b-vdW, in our DFT code, 4 runs (128 to 129 atoms): 15 to 33 s each on one H100.", "a search for forms and paths with the learned potential PET-OMat-S 1.0, which only proposes structures, 2 runs (129 atoms): 2,675 to 2,913 s each on 8 vCPUs (AMD EPYC).", "a stretch of the search for the lowest path, which is many r²SCAN relaxations and elastic bands, in our DFT code (129 atoms): 1,158 s on one H100."]}